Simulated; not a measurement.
{"series": "Reactions with H2O2 in the gas: protolysis, by its H–OOH, at a precursor's N(CH3)2", "what_changes": "the precursor, which may be a fragment of one or the product of its earlier exchanges, and may never have been made", "about": "These values are gathered from the members' own records, and the series may have further members that aren't given here. A pair of members is compared in the methods that have both. The methods disagree on it if two put it in opposite orders, each by more than any stated margin, and it's otherwise too close to tell if one is within that margin. Signs are counted likewise. A percentage is null where the mean size is within the margin. Agreement between methods doesn't show that they're right.", "quantities": [{"quantity": "the reaction's enthalpy at 298 K, in kJ/mol", "methods_and_checks": ["Single points in def2-TZVPD in PySCF, on ωB97X-D3(BJ) structures (or in a few cases ωB97X-V's) that the learned potential OrbMol-v2 proposed, with harmonic thermal terms. Each is one reaction of free molecules in the gas, which was listed by rule, and the pair may react faster in another way. Against measurements on small molecules, ωB97M-V missed three of our five marks. Its reaction enthalpies are off by 7 kJ/mol on average (8%) in 27 cases with no transition metal, which passed, and by 20 (24%) in 14 with one, which missed. Its 16 rates of abstraction are off threefold on average, which passed. Its 12 other rates are off twentyfold, and their changes between like cases by 106%, which missed. The worst are its only two of transition metals: Ti(NMe2)4 with NH3 is ten million times too slow, for no known reason, and Fe(CO)4 with H2, which changes spin, 20,000 times too fast. Its 20 activation energies are off by 7 kJ/mol (42%), which missed. In that order CCSD(T), which lacks that Ti case, is off by 6%, 16%, elevenfold, eightfold and 21%. Four more cases have no calculated rate. Nearly all the rates are of silanes and germanes, and none is of Mo, W, Ru, Rh or Ir, nor of an exchange between centres, a silylation, an addition to an oxo or a transfer of O."], "members": [{"member": "Hf(N(CH3)2)4 + H2O2 → Hf(N(CH3)2)3(OOH) + HN(CH3)2", "note": "Its own record has doubts.", "ωB97M-V": -80.7, "PW6B95-D3(BJ)": -79.6, "PBE0-D3(BJ)": -73.6, "r²SCAN-D4": -85.4}, {"member": "Mo((CH3)3CN)2(N(CH3)2)2 + H2O2 → Mo((CH3)3CN)2(N(CH3)2)(OOH) + HN(CH3)2", "note": "Its own record has doubts.", "ωB97M-V": -35.7, "PW6B95-D3(BJ)": -36.3, "PBE0-D3(BJ)": -30.6, "r²SCAN-D4": -44.7}, {"member": "Mo(N(CH3)2)4 + H2O2 → Mo(N(CH3)2)3(OOH) + HN(CH3)2", "note": "Its own record has doubts.", "ωB97M-V": -41.0, "PW6B95-D3(BJ)": -45.7, "PBE0-D3(BJ)": -42.7, "r²SCAN-D4": -67.7}, {"member": "Nb((CH3)3CN)(N(CH3)2)3 + H2O2 → Nb((CH3)3CN)(N(CH3)2)2(OOH) + HN(CH3)2", "note": "Its own record has doubts.", "ωB97M-V": -68.3, "PW6B95-D3(BJ)": -67.6, "PBE0-D3(BJ)": -61.9, "r²SCAN-D4": -74.4}, {"member": "Nb(N(CH3)2)5 + H2O2 → Nb(N(CH3)2)4(OOH) + HN(CH3)2", "note": "Its own record has doubts.", "ωB97M-V": -72.6, "PW6B95-D3(BJ)": -68.6, "PBE0-D3(BJ)": -69.2, "r²SCAN-D4": -82.7}, {"member": "SiH3N(CH3)2 + H2O2 → SiH3OOH + HN(CH3)2", "ωB97M-V": -31.0, "PW6B95-D3(BJ)": -31.2, "PBE0-D3(BJ)": -26.6, "r²SCAN-D4": -34.4}, {"member": "Ta((CH3)3CN)(N(CH3)2)3 + H2O2 → Ta((CH3)3CN)(N(CH3)2)2(OOH) + HN(CH3)2", "note": "Its own record has doubts.", "ωB97M-V": -65.4, "PW6B95-D3(BJ)": -64.9, "PBE0-D3(BJ)": -59.4, "r²SCAN-D4": -72.2}, {"member": "Ta(N(CH3)2)5 + H2O2 → Ta(N(CH3)2)4(OOH) + HN(CH3)2", "note": "Its own record has doubts.", "ωB97M-V": -73.1, "PW6B95-D3(BJ)": -69.4, "PBE0-D3(BJ)": -69.4, "r²SCAN-D4": -82.2}, {"member": "Ti(N(CH3)2)4 + H2O2 → Ti(N(CH3)2)3(OOH) + HN(CH3)2", "note": "Its own record has doubts.", "ωB97M-V": -70.8, "PW6B95-D3(BJ)": -70.4, "PBE0-D3(BJ)": -65.6, "r²SCAN-D4": -78.4}], "agreement": {"margin": 4.0, "all methods": {"on_each_member's_sign": {"agree": 9, "disagree": 0}, "on_each_pair's_order": {"agree": 25, "disagree": 0, "too_close_to_tell": 11}}, "PW6B95-D3(BJ) against ωB97M-V": {"on_each_member's_sign": {"agree": 9, "disagree": 0}, "on_each_pair's_order": {"agree": 28, "disagree": 0, "too_close_to_tell": 8}, "mean_difference": 0.544, "mean_absolute_difference_as_percent_of_the_mean_size": 3.0, "mean_absolute_difference_in_changes_between_members_as_percent_of_their_mean_size": 13.3}, "PBE0-D3(BJ) against ωB97M-V": {"on_each_member's_sign": {"agree": 9, "disagree": 0}, "on_each_pair's_order": {"agree": 30, "disagree": 0, "too_close_to_tell": 6}, "mean_difference": 4.4, "mean_absolute_difference_as_percent_of_the_mean_size": 8.0, "mean_absolute_difference_in_changes_between_members_as_percent_of_their_mean_size": 13.1}, "r²SCAN-D4 against ωB97M-V": {"on_each_member's_sign": {"agree": 9, "disagree": 0}, "on_each_pair's_order": {"agree": 29, "disagree": 0, "too_close_to_tell": 7}, "mean_difference": -9.28, "mean_absolute_difference_as_percent_of_the_mean_size": 15.5, "mean_absolute_difference_in_changes_between_members_as_percent_of_their_mean_size": 31.0}}}, {"quantity": "the enthalpy of the fastest path's highest saddle over the free reactants at 298 K, in kJ/mol", "methods_and_checks": ["Single points in def2-TZVPD in PySCF, on ωB97X-D3(BJ) structures (or in a few cases ωB97X-V's) that the learned potential OrbMol-v2 proposed, with harmonic thermal terms. Each is one reaction of free molecules in the gas, which was listed by rule, and the pair may react faster in another way. Against measurements on small molecules, ωB97M-V missed three of our five marks. Its reaction enthalpies are off by 7 kJ/mol on average (8%) in 27 cases with no transition metal, which passed, and by 20 (24%) in 14 with one, which missed. Its 16 rates of abstraction are off threefold on average, which passed. Its 12 other rates are off twentyfold, and their changes between like cases by 106%, which missed. The worst are its only two of transition metals: Ti(NMe2)4 with NH3 is ten million times too slow, for no known reason, and Fe(CO)4 with H2, which changes spin, 20,000 times too fast. Its 20 activation energies are off by 7 kJ/mol (42%), which missed. In that order CCSD(T), which lacks that Ti case, is off by 6%, 16%, elevenfold, eightfold and 21%. Four more cases have no calculated rate. Nearly all the rates are of silanes and germanes, and none is of Mo, W, Ru, Rh or Ir, nor of an exchange between centres, a silylation, an addition to an oxo or a transfer of O."], "members": [{"member": "Hf(N(CH3)2)4 + H2O2 → Hf(N(CH3)2)3(OOH) + HN(CH3)2", "note": "Its own record has doubts.", "ωB97M-V": -57.6, "PW6B95-D3(BJ)": -51.3, "PBE0-D3(BJ)": -56.4, "r²SCAN-D4": -67.3}, {"member": "Mo((CH3)3CN)2(N(CH3)2)2 + H2O2 → Mo((CH3)3CN)2(N(CH3)2)(OOH) + HN(CH3)2", "note": "Its own record has doubts.", "ωB97M-V": -13.1, "PW6B95-D3(BJ)": -6.9, "PBE0-D3(BJ)": -13.4, "r²SCAN-D4": -22.8}, {"member": "Mo(N(CH3)2)4 + H2O2 → Mo(N(CH3)2)3(OOH) + HN(CH3)2", "note": "Its own record has doubts.", "ωB97M-V": -9.5, "PW6B95-D3(BJ)": -4.9, "PBE0-D3(BJ)": -4.3, "r²SCAN-D4": -18.8}, {"member": "Nb((CH3)3CN)(N(CH3)2)3 + H2O2 → Nb((CH3)3CN)(N(CH3)2)2(OOH) + HN(CH3)2", "note": "Its own record has doubts.", "ωB97M-V": -38.1, "PW6B95-D3(BJ)": -29.5, "PBE0-D3(BJ)": -37.3, "r²SCAN-D4": -48.4}, {"member": "Nb(N(CH3)2)5 + H2O2 → Nb(N(CH3)2)4(OOH) + HN(CH3)2", "note": "Its own record has doubts.", "ωB97M-V": -33.6, "PW6B95-D3(BJ)": -22.2, "PBE0-D3(BJ)": -30.9, "r²SCAN-D4": -44.5}, {"member": "SiH3N(CH3)2 + H2O2 → SiH3OOH + HN(CH3)2", "ωB97M-V": 40.5, "PW6B95-D3(BJ)": 44.4, "PBE0-D3(BJ)": 36.0, "r²SCAN-D4": 27.6}, {"member": "Ta((CH3)3CN)(N(CH3)2)3 + H2O2 → Ta((CH3)3CN)(N(CH3)2)2(OOH) + HN(CH3)2", "note": "Its own record has doubts.", "ωB97M-V": -38.2, "PW6B95-D3(BJ)": -29.7, "PBE0-D3(BJ)": -37.3, "r²SCAN-D4": -48.6}, {"member": "Ta(N(CH3)2)5 + H2O2 → Ta(N(CH3)2)4(OOH) + HN(CH3)2", "note": "Its own record has doubts.", "ωB97M-V": -40.5, "PW6B95-D3(BJ)": -28.7, "PBE0-D3(BJ)": -37.3, "r²SCAN-D4": -49.9}, {"member": "Ti(N(CH3)2)4 + H2O2 → Ti(N(CH3)2)3(OOH) + HN(CH3)2", "note": "Its own record has doubts.", "ωB97M-V": -24.8, "PW6B95-D3(BJ)": -21.4, "PBE0-D3(BJ)": -25.5, "r²SCAN-D4": -37.1}], "agreement": {"margin": 4.0, "all methods": {"on_each_member's_sign": {"agree": 9, "disagree": 0}, "on_each_pair's_order": {"agree": 30, "disagree": 0, "too_close_to_tell": 6}}, "PW6B95-D3(BJ) against ωB97M-V": {"on_each_member's_sign": {"agree": 9, "disagree": 0}, "on_each_pair's_order": {"agree": 31, "disagree": 0, "too_close_to_tell": 5}, "mean_difference": 7.19, "mean_absolute_difference_as_percent_of_the_mean_size": 21.9, "mean_absolute_difference_in_changes_between_members_as_percent_of_their_mean_size": 12.1}, "PBE0-D3(BJ) against ωB97M-V": {"on_each_member's_sign": {"agree": 9, "disagree": 0}, "on_each_pair's_order": {"agree": 32, "disagree": 0, "too_close_to_tell": 4}, "mean_difference": 0.944, "mean_absolute_difference_as_percent_of_the_mean_size": 6.6, "mean_absolute_difference_in_changes_between_members_as_percent_of_their_mean_size": 10.4}, "r²SCAN-D4 against ωB97M-V": {"on_each_member's_sign": {"agree": 9, "disagree": 0}, "on_each_pair's_order": {"agree": 31, "disagree": 0, "too_close_to_tell": 5}, "mean_difference": -10.5, "mean_absolute_difference_as_percent_of_the_mean_size": 32.1, "mean_absolute_difference_in_changes_between_members_as_percent_of_their_mean_size": 4.8}}}]}